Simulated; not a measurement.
{"formula": "MgAu10", "space_group": "C2/m", "property": "orbital make-up of the electronic states", "method": {"name": "r²SCAN, with Löwdin's projections of the states", "program": "our DFT code", "known_error": "In our tests on 61 crystals, our DFT code and VASP agreed within 0.05 eV on a centre and 1 point on a share nine times in ten, but another choice of orbitals often changes a share by 10 to 60% of itself, and typically moves a centre by 0.1 eV, or by 0.3 for an early metal's d and 0.7 for a metal's p."}, "notes": ["Our DFT code projects the states on free atoms' orbitals, made orthogonal by Löwdin's method, and our own script averages over energy, so counts and shares are approximate.", "A shell's centre is the mean energy of the middle 80% of its filled states, over all its element's atoms, and its marks are the means around their 10% and 90% points. Its count includes its share of the bonds, so a formally empty shell has one too.", "Energies are from the Fermi level, and states are counted down to −12 eV. A shell may have gaps between its marks, so its centre is a mean and needn't be a level. Weight in a distant band can pull a mark far out, and the centre too.", "Densities of states are of both spins, and are converged to about 5%, except beside narrow peaks and in dips. Those at the Fermi level are averaged over about 0.1 eV, so beside a steep edge they take in its tail.", "These states are calculated without spin–orbit coupling, which would split Au 5d."], "caution": "Some of these results are doubtful; see the notes after them.", "structure": {"cell": {"a": 14.884, "b": 4.087, "c": 6.533, "beta": 105.04}, "sites": [["Mg", "2a", 0, 0, 0], ["Au", "4i", 0.0891, 0, 0.4439], ["Au", "4i", 0.1812, 0, 0.9116], ["Au", "4i", 0.2752, 0, 0.3683], ["Au", "4i", 0.3664, 0, 0.8239], ["Au", "4i", 0.454, 0, 0.2699]], "relaxed_in": "r²SCAN", "starting_structure": "a guess, made by putting other elements into another crystal's structure, and relaxing or resizing it with learned potentials"}, "values": {"filled_shells": {"Au 5d": {"electrons_per_atom": 9.8, "centre_eV": -4.41, "lower_mark_eV": -6.4, "upper_mark_eV": -2.4}}, "states_at_the_fermi_level_per_eV_per_atom": 0.26, "mean_states_per_eV_per_atom_in_ranges_from_the_fermi_level": {"−1.5 to 0 eV": 0.28, "−0.3 to 0 eV": 0.27, "0 to 0.3 eV": 0.25, "0 to 1.5 eV": 0.26}, "shares_at_the_fermi_level_percent": {"Au 5d": 27, "the rest": 73}, "states_at_the_fermi_level_per_eV_per_atom_of_its_element": {"Au 5d": 0.077}}, "ground_state": {"method": "r²SCAN", "program": "our DFT code", "energy_above_hull_meV_per_atom": 0, "magnetic_order": "none"}, "notes_on_the_results": {"notes": ["Within 1.5 eV of the Fermi level the density of states, per eV and atom and averaged over about 0.1 eV, is highest (0.30) at −1.00 eV. Within 1.5 eV of the Fermi level it is lowest (0.24) at −1.30 eV.", "The rest of the states lies in shells that aren't named, such as most elements' outer s, or in no orbital, as between the atoms. At the Fermi level it is so large that the named shells are a poor description. Most metals' empty p shells aren't projected on, so their neighbours' counts and shares take in part of that weight."]}, "run_times": {"this_property": ["Our DFT code, r²SCAN single point with density of states (11 atoms, 486 k-points, 3,179-point k-mesh for the density of states): 84 s on 16 vCPUs (AMD EPYC)."]}}